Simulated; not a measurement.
{"formula": "Ba2CaMnN4", "space_group": "Pbca", "property": "band gap", "method": {"name": "HSE06, without phonons or spin–orbit coupling", "program": "dft", "known_error": "In our tests on 44 magnetic insulators of 3d metals, HSE06 missed the measured gap, mostly an edge of absorption, by 0.7 eV on average, and was usually too wide."}, "notes": ["HSE06 can hold up moments and open a false gap in a compound that is really a metal, as many with one d electron or a mixed valence are.", "The remaining notes are on the crystal's structure and ground state.", "r²SCAN can give a metal moments that are too large, or that the real one lacks, and can choose the wrong order."], "caution": "The crystal's structure or ground state is in some doubt; see the notes after the results.", "structure": {"cell": {"a": 9.673, "b": 11.564, "c": 10.099}, "sites": [["Ba", "8c", 0.1155, 0.1436, 0.0346], ["Ba", "8c", 0.1887, 0.6169, 0.7405], ["Ca", "8c", 0.036, 0.6046, 0.1151], ["Mn", "8c", 0.2202, 0.6224, 0.4066], ["N", "8c", 0.0971, 0.534, 0.3342], ["N", "8c", 0.137, 0.7266, 0.502], ["N", "8c", 0.1735, 0.1906, 0.2952], ["N", "8c", 0.1735, 0.0374, 0.5058]], "relaxed_in": "r²SCAN", "starting_structure": "a guess, made by putting other elements into another crystal's structure, and relaxing or resizing it with learned potentials"}, "values": {"band_gap_eV": 1.2, "gap_type": "direct", "valence_top_at": "Γ", "conduction_bottom_at": "Γ", "least_direct_gap_eV": 1.2, "sizes_of_the_largest_moments_within_atomic_spheres_μB": {"Mn": 0.91}}, "ground_state": {"method": "r²SCAN", "program": "dft", "energy_above_hull_meV_per_atom": 0, "band_gap_eV": 0.0, "magnetic_order": "ferromagnetic", "kind_of_order_is_decided_in_this_method": false}, "notes_on_the_results": {"notes": ["Both edges belong to the majority spin.", "The structure was relaxed as a metal's, since r²SCAN leaves it no gap.", "The remaining notes are on the crystal's structure and ground state.", "The magnetic order is undecided, since the lowest states are too close to rank with confidence.", "The ground state's Fermi level lies about 0.5 eV above a gap of about 0.8 eV, with 8 electrons between them for every 64 atoms.", "Without a U, r²SCAN may turn an insulating nitride with moments into a metal: in our tests HSE06 opened a gap of over 0.3 eV in 12 of 40 such metals."]}, "run_times": {"this_property": ["HSE06 single point with band energies, 2 runs (64 atoms, 4 k-points, spin-polarised): 97 s (bands at 4 k-points) and 2.2 min (bands at 10 k-points) on 32 vCPUs (AMD EPYC)."]}}